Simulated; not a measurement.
{"series": "Adsorption of the hydrogen halides on Si(111), with one CH₃ on each top Si atom, beyond DFT", "what_changes": "the halogen", "about": "These values are gathered from the members' own records, and the series may have further members that aren't given here. A pair of members is compared in the methods that have both. The methods disagree on it if two put it in opposite orders, each by more than any stated margin, and it's otherwise too close to tell if one is within that margin. Signs are counted likewise. A percentage is null where the mean size is within the margin. Agreement between methods doesn't show that they're right.", "quantities": [{"quantity": "adsorption energy, in eV", "methods_and_checks": ["Plane-wave PAW DFT, with one adsorbate in a periodic slab's cell. A learned potential proposed the poses, r²SCAN+rVV10 relaxed the best, and the other functionals took its lowest structure, which they relaxed again on metals and left as it was elsewhere, so another form may be lower in them. Each value is for the lowest structure found in which the adsorbate stays whole, counted from the clean slab and the free adsorbate, and is negative for binding. A member that reacted in every start, or in effect in its lowest structure, is missing. Reactions weren't searched for and no barrier was calculated, so a member with no remark on a lower product may be only metastable too. Members can also differ in their cell, as each one's coverage shows, and unlike surfaces in their slab's thickness and in how fully they're ended. The methods beyond DFT are single points on r²SCAN+rVV10's structures. The RPA takes the whole slab and PBEsol's orbitals, and rSE adds renormalised single excitations. A CCSD(T)-corrected value is RPA+rSE's on the slab, or failing that r²SCAN+rVV10's, plus CCSD(T)'s difference from it on a capped cluster."], "members": [{"member": "HF", "note": "0.9 per nm²; no bond to the surface; in r²SCAN+rVV10 its class is unchecked against measurements; in CCSD(T) its class is unchecked against measurements", "CCSD(T)-corrected": -0.1, "RPA+rSE": -0.12, "RPA": -0.06, "r²SCAN+rVV10": -0.16, "rev-vdW-DF2": -0.12, "RPBE-D3": -0.13, "HSE06-D3": -0.13, "ωB97M-V": -0.12}, {"member": "HCl", "note": "0.9 per nm²; no bond to the surface; in r²SCAN+rVV10 its class is unchecked against measurements; in CCSD(T) its class is unchecked against measurements", "CCSD(T)-corrected": -0.12, "RPA+rSE": -0.12, "RPA": -0.08, "r²SCAN+rVV10": -0.14, "rev-vdW-DF2": -0.13, "RPBE-D3": -0.15, "HSE06-D3": -0.15, "ωB97M-V": -0.13}], "agreement": {"margin": 0.05, "all methods": {"on_each_member's_sign": {"agree": 2, "disagree": 0}, "on_each_pair's_order": {"agree": 0, "disagree": 0, "too_close_to_tell": 1}}, "RPA+rSE against CCSD(T)-corrected": {"on_each_member's_sign": {"agree": 2, "disagree": 0}, "on_each_pair's_order": {"agree": 0, "disagree": 0, "too_close_to_tell": 1}, "mean_difference": -0.01, "mean_absolute_difference_as_percent_of_the_mean_size": 9.1, "mean_absolute_difference_in_changes_between_members_as_percent_of_their_mean_size": null}, "RPA against CCSD(T)-corrected": {"on_each_member's_sign": {"agree": 2, "disagree": 0}, "on_each_pair's_order": {"agree": 0, "disagree": 0, "too_close_to_tell": 1}, "mean_difference": 0.04, "mean_absolute_difference_as_percent_of_the_mean_size": 36.4, "mean_absolute_difference_in_changes_between_members_as_percent_of_their_mean_size": null}, "r²SCAN+rVV10 against CCSD(T)-corrected": {"on_each_member's_sign": {"agree": 2, "disagree": 0}, "on_each_pair's_order": {"agree": 0, "disagree": 0, "too_close_to_tell": 1}, "mean_difference": -0.04, "mean_absolute_difference_as_percent_of_the_mean_size": 36.4, "mean_absolute_difference_in_changes_between_members_as_percent_of_their_mean_size": null}, "rev-vdW-DF2 against CCSD(T)-corrected": {"on_each_member's_sign": {"agree": 2, "disagree": 0}, "on_each_pair's_order": {"agree": 0, "disagree": 0, "too_close_to_tell": 1}, "mean_difference": -0.015, "mean_absolute_difference_as_percent_of_the_mean_size": 13.6, "mean_absolute_difference_in_changes_between_members_as_percent_of_their_mean_size": null}, "RPBE-D3 against CCSD(T)-corrected": {"on_each_member's_sign": {"agree": 2, "disagree": 0}, "on_each_pair's_order": {"agree": 0, "disagree": 0, "too_close_to_tell": 1}, "mean_difference": -0.03, "mean_absolute_difference_as_percent_of_the_mean_size": 27.3, "mean_absolute_difference_in_changes_between_members_as_percent_of_their_mean_size": null}, "HSE06-D3 against CCSD(T)-corrected": {"on_each_member's_sign": {"agree": 2, "disagree": 0}, "on_each_pair's_order": {"agree": 0, "disagree": 0, "too_close_to_tell": 1}, "mean_difference": -0.03, "mean_absolute_difference_as_percent_of_the_mean_size": 27.3, "mean_absolute_difference_in_changes_between_members_as_percent_of_their_mean_size": null}, "ωB97M-V against CCSD(T)-corrected": {"on_each_member's_sign": {"agree": 2, "disagree": 0}, "on_each_pair's_order": {"agree": 0, "disagree": 0, "too_close_to_tell": 1}, "mean_difference": -0.015, "mean_absolute_difference_as_percent_of_the_mean_size": 13.6, "mean_absolute_difference_in_changes_between_members_as_percent_of_their_mean_size": null}}}]}